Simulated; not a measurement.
{"material": "P-3m1 Ge₂Sb₂Te₅(0001) on P4₂/mnm GeO₂(100)", "family": "junctions of semiconductors and insulators", "design": {"substrate": "GeO2", "film": "Ge2Sb2Te5", "fit": 1}, "method": "One abrupt interface between two stoichiometric slabs in vacuum, at 0 K, with the film strained to the substrate. Indices are on the axes of each space group's standard setting. Each crystal was relaxed beforehand in r²SCAN+rVV10 in VASP. The learned potential PET-MAD ranked its faces and endings, and with D3 chose the arrangement, and but for magnetic metals and some other magnets set the film's thinning and inner displacements and each slab's far face, which DFT holds as they are. r²SCAN+rVV10 in our DFT code (PAW, 480 eV, dipole correction) relaxed up to 6 Å on each side of the interface, and the same atoms of each slab alone, for up to three pairs of endings. The values are those of the pair with the highest work of separation less the cost of its two cuts, which is the potential's less what the bare slabs gain in DFT. Band edges are those of the unstrained bulk crystals in HSE06, plus any spin–orbit shift from r²SCAN in VASP, lined up by the atoms' potentials in each slab's middle, and followed to the interface along any field there.", "check_against_measurements": {"summary": "The valence offsets were compared with published measurements on 103 pairs, whatever face was measured, and the conduction offsets on 40, many of them derived from measured gaps. They were 0.91 and 0.93 eV off (root mean square). Half of the valence offsets were within 0.38 eV, but 19 missed by over 1 eV, and the worst by 3.9 eV. Sorted afterwards, those with a face that is said to be made neutral by a partly filled plane, or with a warning of a field, did no better than predicting no change, and those with a gap of over 6 eV were about 1.2 eV off. The work and the dipole are unchecked. About a fifth of the library was added after this comparison: most of its magnets, ordered alloys and semimetals, every crystal of over 24 atoms, and those with Pr, Nd or a noble gas.", "properties": {"valence offset": {"bar": "missed, with a mean error in a change of 0.92 eV, against a bar of 0.35 and 1.76 for predicting no change", "least_change_taken_as_resolved": "0.95 eV"}, "conduction offset": {"bar": "missed, with a mean error in a change of 0.70 eV, against a bar of 0.35 and 1.42 for predicting no change", "least_change_taken_as_resolved": "0.95 eV"}}}, "warnings": ["Spin–orbit coupling may close or invert Ge₂Sb₂Te₅'s gap, which these edges don't allow for, so they may be out by a few tenths of an eV.", "Ge₂Sb₂Te₅ is a small ordered cell, which stands for a crystal whose mixed atoms are usually disordered. Its gap and band edges may differ from a random one's by a few tenths of an eV.", "Nothing tests how far the two crystals would react in time, or whether this interface could be grown. Other faces, endings or oxygen contents can give very different values."], "caution": "Some of these results are doubtful; see the notes after them.", "substrate": {"formula": "GeO2", "space_group": "P4_2/mnm", "lattice_lengths_A": [4.4, 4.4, 2.875], "face": "(100)", "cells_in_the_ending": 1, "outer_planes_before_relaxing": "O, Ge at 0.9 Å, O at 1.7 Å, O at 2.2 Å", "on_the_relaxed_bare_face": "each element's outermost atom lies at a depth of 0.0 Å for O and 1.0 Å for Ge", "hse06_gap_eV": 3.75, "r2scan_rvv10_gap_without_spin_orbit_coupling_eV": 2.51, "spin_orbit_coupling_included": true, "bare_ionisation_energy_eV": 9.58, "bare_electron_affinity_eV": 5.83}, "film": {"formula": "Ge2Sb2Te5", "space_group": "P-3m1", "lattice_lengths_A": [4.243, 4.243, 17.33], "face": "(0001)", "cells_in_the_ending": 1, "outer_planes_before_relaxing": "Te, Sb at 1.7 Å", "on_the_relaxed_bare_face": "each element's outermost atom lies at a depth of 0.0 Å for Te, 1.7 Å for Sb and 5.4 Å for Ge", "note": "The lattice lengths are the unstrained crystal's, and the bare levels the strained film's.", "hse06_gap_eV": 0.33, "r2scan_rvv10_gap_without_spin_orbit_coupling_eV": 0.37, "spin_orbit_coupling_included": true, "bare_ionisation_energy_eV": 4.75, "bare_electron_affinity_eV": 4.42}, "fit": "4 cells of Ge₂Sb₂Te₅(0001) on 5 of GeO₂(100), with [11-20] along [010], in 63.2 Å² and 192 atoms; the film is strained by +3.7% and −2.2% in the plane and −0.4% along its normal", "values": {"valence_offset_eV": 3.98, "conduction_offset_eV": 0.56, "work_of_separation_J_per_m2": 0.25, "shortest_distance_across_A": 3.25, "interface_dipole_eV": -0.85, "alignment": "a broken gap (type III), with the lower conduction edge in GeO₂ and the higher valence edge in Ge₂Sb₂Te₅"}, "standard_errors": {"valence_offset_eV": 0.2, "conduction_offset_eV": 0.2, "interface_dipole_eV": 0.2}, "definitions": {"valence_offset_eV": "The film's valence edge less the substrate's.", "conduction_offset_eV": "The film's conduction edge less the substrate's.", "work_of_separation_J_per_m2": "The energy to part the interface into two relaxed slabs, with the film still strained.", "shortest_distance_across_A": "The shortest distance between an atom of the substrate and one of the film.", "interface_dipole_eV": "How far joining raises the film's levels against the substrate's, from where a common vacuum level puts them.", "standard_errors": "Rough allowances for tied endings, a field in a slab, charge in r²SCAN's bands or a semimetal's gap on the k-mesh. They aren't statistical, and leave out the method's own error."}, "search": ["the learned potential PET-MAD, with D3's dispersion, relaxed 32 placings, and has a work of separation of 0.33 J/m² for this one", "GeO₂ ends, before relaxing and in one cell of its face, in O, Ge at 0.9 Å, O at 1.7 Å, O at 2.2 Å", "Ge₂Sb₂Te₅ ends, before relaxing and in one cell of its face, in Te, Sb at 1.7 Å"], "other_endings": [], "bonding": "shortest distance across 3.25 Å (Te–O, the film's atom first); contacts within 1.17 times their covalent radii and 0.7 Å of both atoms' shortest: none", "structure": {"cell_A": [[0.0, 4.4, 0.0], [-14.376, 0.0, 0.0], [0.0, 0.0, 64.8]], "symbols": "O Ge O O Ge O O Ge O O Ge O O Ge O O Ge O O Ge O O Ge O O Ge O O Ge O O Ge O O Ge O O Ge O O Ge O O Ge O O Ge O O Ge O O Ge O O Ge O O Ge O O Ge O O Ge O O Ge O O Ge O O Ge O O Ge O O Ge O O Ge O O Ge O O Ge O O Ge O O Ge O O Ge O O Ge O O Ge O O Ge O O Ge O O Ge O O Ge O O Ge O Te Sb Te Ge Te Ge Te Sb Te Te Sb Te Ge Te Ge Te Sb Te Te Sb Te Ge Te Ge Te Sb Te Te Sb Te Ge Te Ge Te Sb Te Te Sb Te Ge Te Ge Te Sb Te Te Sb Te Ge Te Ge Te Sb Te Te Sb Te Ge Te Ge Te Sb Te Te Sb Te Ge Te Ge Te Sb Te", "substrate_atoms": 120, "positions_from_the_learned_potential_A": [[-11.5, 1.6, 6.51], [-10.06, 2.12, 7.48], [-11.5, 3.2, 8.25], [-10.06, 0.92, 8.87], [-11.5, 0.0, 9.68], [-10.06, 3.54, 10.52], [-11.5, 1.34, 11.03], [-10.06, 2.2, 11.88], [-11.5, 3.06, 12.74], [-10.06, 0.86, 13.23], [-11.5, 0.0, 14.08], [-10.06, 3.54, 14.94], [-11.5, 1.34, 15.43], [-10.06, 2.2, 16.28], [-11.5, 3.06, 17.14], [-10.06, 0.86, 17.63], [-11.5, 0.0, 18.48], [-10.06, 3.55, 19.35], [-11.5, 1.35, 19.86], [-10.06, 2.21, 20.68], [-11.5, 3.12, 21.53], [-10.06, 1.01, 22.13], [-11.5, 4.34, 22.88], [-10.06, 3.83, 23.9], [-8.63, 1.6, 6.51], [-7.19, 2.12, 7.48], [-8.63, 3.2, 8.25], [-7.19, 0.92, 8.87], [-8.63, 0.0, 9.68], [-7.19, 3.54, 10.52], [-8.63, 1.34, 11.03], [-7.19, 2.2, 11.88], [-8.63, 3.06, 12.74], [-7.19, 0.86, 13.23], [-8.63, 0.0, 14.08], [-7.19, 3.54, 14.94], [-8.63, 1.34, 15.43], [-7.19, 2.2, 16.28], [-8.63, 3.06, 17.14], [-7.19, 0.86, 17.63], [-8.63, 0.0, 18.48], [-7.19, 3.55, 19.35], [-8.63, 1.34, 19.86], [-7.19, 2.21, 20.68], [-8.63, 3.12, 21.53], [-7.19, 1.01, 22.13], [-8.62, 4.33, 22.88], [-7.18, 3.81, 23.87], [-5.75, 1.6, 6.51], [-4.31, 2.12, 7.48], [-5.75, 3.2, 8.25], [-4.31, 0.92, 8.87], [-5.75, 0.0, 9.68], [-4.31, 3.54, 10.52], [-5.75, 1.34, 11.03], [-4.31, 2.2, 11.88], [-5.75, 3.06, 12.74], [-4.31, 0.86, 13.23], [-5.75, 0.0, 14.08], [-4.31, 3.54, 14.94], [-5.75, 1.34, 15.43], [-4.31, 2.2, 16.28], [-5.75, 3.06, 17.14], [-4.31, 0.86, 17.63], [-5.75, 0.0, 18.48], [-4.31, 3.55, 19.35], [-5.75, 1.34, 19.85], [-4.31, 2.21, 20.67], [-5.75, 3.12, 21.52], [-4.31, 1.01, 22.11], [-5.75, 4.34, 22.86], [-4.31, 3.84, 23.87], [-2.88, 1.6, 6.51], [-1.44, 2.12, 7.48], [-2.88, 3.2, 8.25], [-1.44, 0.92, 8.87], [-2.88, 0.0, 9.68], [-1.44, 3.54, 10.52], [-2.88, 1.34, 11.03], [-1.44, 2.2, 11.88], [-2.88, 3.06, 12.74], [-1.44, 0.86, 13.23], [-2.88, 0.0, 14.08], [-1.44, 3.54, 14.94], [-2.88, 1.34, 15.43], [-1.44, 2.2, 16.28], [-2.88, 3.06, 17.14], [-1.44, 0.86, 17.63], [-2.88, 0.0, 18.48], [-1.44, 3.55, 19.35], [-2.87, 1.34, 19.85], [-1.44, 2.21, 20.68], [-2.88, 3.12, 21.51], [-1.44, 1.01, 22.13], [-2.87, 4.34, 22.86], [-1.44, 3.8, 23.86], [-0.0, 1.6, 6.51], [-12.94, 2.12, 7.48], [-14.38, 3.2, 8.25], [-12.94, 0.92, 8.87], [-14.38, 0.0, 9.68], [-12.94, 3.54, 10.52], [-0.0, 1.34, 11.03], [-12.94, 2.2, 11.88], [0.0, 3.06, 12.74], [-12.94, 0.86, 13.23], [0.0, 0.0, 14.08], [-12.94, 3.54, 14.94], [0.0, 1.34, 15.43], [-12.94, 2.2, 16.28], [0.0, 3.06, 17.14], [-12.94, 0.86, 17.63], [0.0, 0.0, 18.48], [-12.94, 3.55, 19.35], [-14.38, 1.34, 19.86], [-12.94, 2.21, 20.68], [-14.37, 3.12, 21.52], [-12.94, 1.01, 22.12], [-14.38, 4.33, 22.87], [-12.94, 3.84, 23.9], [-9.61, 2.57, 58.29], [-10.76, 0.25, 56.6], [-8.29, 0.38, 54.6], [-9.44, 2.39, 52.94], [-10.62, 0.4, 51.22], [-8.23, 0.19, 49.51], [-9.41, 2.57, 47.85], [-10.59, 0.23, 45.83], [-8.17, 0.34, 44.14], [-9.5, 2.54, 41.04], [-10.67, 0.23, 39.35], [-8.25, 0.36, 37.33], [-9.44, 2.39, 35.68], [-10.62, 0.4, 33.96], [-8.23, 0.19, 32.24], [-9.37, 2.56, 30.62], [-10.5, 0.28, 28.56], [-8.08, 0.37, 26.9], [-6.01, 0.37, 58.29], [-7.17, 2.45, 56.6], [-4.7, 2.58, 54.6], [-5.85, 0.19, 52.94], [-7.03, 2.6, 51.22], [-4.64, 2.39, 49.51], [-5.82, 0.37, 47.85], [-7.0, 2.43, 45.83], [-4.57, 2.54, 44.14], [-5.9, 0.34, 41.04], [-7.08, 2.43, 39.35], [-4.66, 2.56, 37.33], [-5.85, 0.19, 35.68], [-7.03, 2.6, 33.96], [-4.64, 2.39, 32.24], [-5.77, 0.38, 30.61], [-6.91, 2.43, 28.58], [-4.48, 2.53, 26.9], [-2.42, 2.57, 58.29], [-3.57, 0.25, 56.6], [-1.1, 0.38, 54.6], [-2.25, 2.39, 52.94], [-3.43, 0.4, 51.22], [-1.04, 0.19, 49.51], [-2.22, 2.57, 47.85], [-3.4, 0.23, 45.83], [-0.98, 0.34, 44.14], [-2.31, 2.54, 41.04], [-3.49, 0.23, 39.35], [-1.07, 0.36, 37.33], [-2.25, 2.39, 35.68], [-3.43, 0.4, 33.96], [-1.04, 0.19, 32.24], [-2.18, 2.56, 30.62], [-3.3, 0.27, 28.56], [-0.85, 0.39, 26.9], [-13.2, 0.37, 58.29], [-14.35, 2.45, 56.6], [-11.89, 2.58, 54.6], [-13.03, 0.19, 52.94], [-14.22, 2.6, 51.22], [-11.83, 2.39, 49.51], [-13.01, 0.37, 47.85], [-14.19, 2.43, 45.83], [-11.76, 2.54, 44.14], [-13.09, 0.34, 41.04], [-14.27, 2.43, 39.35], [-11.85, 2.56, 37.33], [-13.03, 0.19, 35.68], [-14.22, 2.6, 33.96], [-11.83, 2.39, 32.24], [-12.97, 0.39, 30.63], [-14.08, 2.44, 28.58], [-11.66, 2.54, 26.88]], "relaxed_positions_A": [[-11.5, 1.6, 6.51], [-10.06, 2.12, 7.48], [-11.5, 3.2, 8.25], [-10.06, 0.92, 8.87], [-11.5, 0.0, 9.68], [-10.06, 3.54, 10.52], [-11.5, 1.34, 11.03], [-10.06, 2.2, 11.88], [-11.5, 3.06, 12.74], [-10.06, 0.86, 13.23], [-11.5, 0.0, 14.08], [-10.06, 3.54, 14.94], [-11.5, 1.34, 15.43], [-10.06, 2.2, 16.28], [-11.5, 3.06, 17.14], [-10.06, 0.86, 17.63], [-11.5, 0.0, 18.48], [-10.06, 3.54, 19.34], [-11.5, 1.35, 19.84], [-10.06, 2.2, 20.69], [-11.5, 3.11, 21.51], [-10.06, 1.0, 22.11], [-11.5, 4.32, 22.88], [-10.06, 3.79, 23.87], [-8.63, 1.6, 6.51], [-7.19, 2.12, 7.48], [-8.63, 3.2, 8.25], [-7.19, 0.92, 8.87], [-8.63, 0.0, 9.68], [-7.19, 3.54, 10.52], [-8.63, 1.34, 11.03], [-7.19, 2.2, 11.88], [-8.63, 3.06, 12.74], [-7.19, 0.86, 13.23], [-8.63, 0.0, 14.08], [-7.19, 3.54, 14.94], [-8.63, 1.34, 15.43], [-7.19, 2.2, 16.28], [-8.63, 3.06, 17.14], [-7.19, 0.86, 17.63], [-8.63, 0.0, 18.48], [-7.19, 3.54, 19.33], [-8.63, 1.34, 19.85], [-7.19, 2.2, 20.68], [-8.63, 3.12, 21.5], [-7.19, 1.0, 22.12], [-8.63, 4.32, 22.89], [-7.18, 3.76, 23.84], [-5.75, 1.6, 6.51], [-4.31, 2.12, 7.48], [-5.75, 3.2, 8.25], [-4.31, 0.92, 8.87], [-5.75, 0.0, 9.68], [-4.31, 3.54, 10.52], [-5.75, 1.34, 11.03], [-4.31, 2.2, 11.88], [-5.75, 3.06, 12.74], [-4.31, 0.86, 13.23], [-5.75, 0.0, 14.08], [-4.31, 3.54, 14.94], [-5.75, 1.34, 15.43], [-4.31, 2.2, 16.28], [-5.75, 3.06, 17.14], [-4.31, 0.86, 17.63], [-5.75, 0.0, 18.48], [-4.31, 3.54, 19.33], [-5.75, 1.34, 19.84], [-4.31, 2.2, 20.67], [-5.75, 3.11, 21.5], [-4.31, 1.0, 22.1], [-5.75, 4.32, 22.87], [-4.31, 3.8, 23.85], [-2.88, 1.6, 6.51], [-1.44, 2.12, 7.48], [-2.88, 3.2, 8.25], [-1.44, 0.92, 8.87], [-2.88, 0.0, 9.68], [-1.44, 3.54, 10.52], [-2.88, 1.34, 11.03], [-1.44, 2.2, 11.88], [-2.88, 3.06, 12.74], [-1.44, 0.86, 13.23], [-2.88, 0.0, 14.08], [-1.44, 3.54, 14.94], [-2.88, 1.34, 15.43], [-1.44, 2.2, 16.28], [-2.88, 3.06, 17.14], [-1.44, 0.86, 17.63], [-2.88, 0.0, 18.48], [-1.44, 3.54, 19.33], [-2.87, 1.34, 19.84], [-1.43, 2.2, 20.68], [-2.88, 3.12, 21.49], [-1.44, 1.0, 22.12], [-2.87, 4.32, 22.86], [-1.44, 3.75, 23.83], [-0.0, 1.6, 6.51], [-12.94, 2.12, 7.48], [-14.38, 3.2, 8.25], [-12.94, 0.92, 8.87], [-14.38, 0.0, 9.68], [-12.94, 3.54, 10.52], [-0.0, 1.34, 11.03], [-12.94, 2.2, 11.88], [0.0, 3.06, 12.74], [-12.94, 0.86, 13.23], [0.0, 0.0, 14.08], [-12.94, 3.54, 14.94], [0.0, 1.34, 15.43], [-12.94, 2.2, 16.28], [0.0, 3.06, 17.14], [-12.94, 0.86, 17.63], [0.0, 0.0, 18.48], [-12.94, 3.54, 19.33], [-14.38, 1.34, 19.84], [-12.94, 2.2, 20.68], [-14.37, 3.12, 21.5], [-12.94, 0.99, 22.11], [-14.38, 4.32, 22.88], [-12.94, 3.8, 23.86], [-9.6, 2.54, 58.27], [-10.76, 0.22, 56.58], [-8.29, 0.35, 54.57], [-9.44, 2.36, 52.92], [-10.62, 0.37, 51.2], [-8.23, 0.16, 49.48], [-9.41, 2.53, 47.83], [-10.59, 0.2, 45.81], [-8.16, 0.31, 44.11], [-9.49, 2.51, 41.02], [-10.67, 0.2, 39.33], [-8.25, 0.33, 37.31], [-9.44, 2.36, 35.66], [-10.62, 0.37, 33.94], [-8.23, 0.16, 32.22], [-9.39, 2.58, 30.54], [-10.5, 0.26, 28.5], [-8.08, 0.41, 26.83], [-6.01, 0.34, 58.27], [-7.16, 2.42, 56.58], [-4.69, 2.55, 54.57], [-5.84, 0.16, 52.92], [-7.02, 2.57, 51.2], [-4.63, 2.36, 49.48], [-5.81, 0.34, 47.83], [-6.99, 2.4, 45.81], [-4.57, 2.51, 44.11], [-5.9, 0.31, 41.02], [-7.08, 2.4, 39.33], [-4.66, 2.53, 37.31], [-5.84, 0.16, 35.66], [-7.02, 2.57, 33.94], [-4.63, 2.36, 32.22], [-5.78, 0.39, 30.54], [-6.91, 2.43, 28.55], [-4.49, 2.54, 26.84], [-2.42, 2.54, 58.27], [-3.57, 0.22, 56.58], [-1.1, 0.35, 54.57], [-2.25, 2.36, 52.92], [-3.43, 0.37, 51.2], [-1.04, 0.16, 49.48], [-2.22, 2.53, 47.83], [-3.4, 0.2, 45.81], [-0.97, 0.31, 44.11], [-2.31, 2.51, 41.02], [-3.48, 0.2, 39.33], [-1.06, 0.33, 37.31], [-2.25, 2.36, 35.66], [-3.43, 0.37, 33.94], [-1.04, 0.16, 32.22], [-2.19, 2.57, 30.55], [-3.3, 0.25, 28.52], [-0.85, 0.42, 26.84], [-13.2, 0.34, 58.27], [-14.35, 2.42, 56.58], [-11.88, 2.55, 54.57], [-13.03, 0.16, 52.92], [-14.21, 2.57, 51.2], [-11.82, 2.36, 49.48], [-13.0, 0.34, 47.83], [-14.18, 2.4, 45.81], [-11.76, 2.51, 44.11], [-13.09, 0.31, 41.02], [-14.26, 2.4, 39.33], [-11.84, 2.53, 37.31], [-13.03, 0.16, 35.66], [-14.21, 2.57, 33.94], [-11.82, 2.36, 32.22], [-12.97, 0.4, 30.56], [-14.07, 2.44, 28.55], [-11.67, 2.55, 26.82]], "largest_force_eV_per_A": 0.133}, "notes_on_the_results": {"warnings": ["In r²SCAN's narrower gaps the two crystals' bands overlap, so charge that passes between them may make the offsets too small."]}, "run_times": ["structure search with the learned potential PET-MAD and D3 (192 atoms): 569 s on 16 vCPUs (AMD EPYC).", "r²SCAN+rVV10 potentials and edges of a bulk crystal in our DFT code, 2 runs (6 to 9 atoms): 4 to 9 s each on 16 vCPUs (AMD EPYC).", "HSE06 band edges of a bulk crystal in our DFT code, 2 runs (6 to 9 atoms): 5 to 17 s each on 16 vCPUs (AMD EPYC).", "r²SCAN+rVV10 relaxation of a slab in our DFT code, 3 runs (72 to 192 atoms): 106 to 1,678 s each on 16 vCPUs (AMD EPYC).", "r²SCAN+rVV10 single point of a slab in our DFT code, 3 runs (72 to 192 atoms): 71 to 372 s each on 16 vCPUs (AMD EPYC)."]}